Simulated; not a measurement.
{"formula": "LaVSi", "space_group": "P4/nmm", "property": "orbital make-up of the electronic states", "method": {"name": "r²SCAN, with Löwdin's projections of the states", "program": "our DFT code", "known_error": "In our tests on 61 crystals, our DFT code and VASP agreed within 0.05 eV on a centre and 1 point on a share nine times in ten, but another choice of orbitals often changes a share by 10 to 60% of itself, and typically moves a centre by 0.1 eV, or by 0.3 for an early metal's d and 0.7 for a metal's p."}, "notes": ["Our DFT code projects the states on free atoms' orbitals, made orthogonal by Löwdin's method, and our own script averages over energy, so counts and shares are approximate.", "A shell's centre is the mean energy of the middle 80% of its filled states, over all its element's atoms, and its marks are the means around their 10% and 90% points. Its count includes its share of the bonds, so a formally empty shell has one too.", "Energies are from the Fermi level, and states are counted down to −12 eV, or −17 for La 5d, V 3d and Si 3p. A shell may have gaps between its marks, so its centre is a mean and needn't be a level. Weight in a distant band can pull a mark far out, and the centre too.", "Densities of states are of both spins, and are converged to about 5%, except beside narrow peaks and in dips. Those at the Fermi level are averaged over about 0.1 eV, so beside a steep edge they take in its tail.", "The rest of the states lies in shells that aren't named, such as most elements' outer s, or in no orbital, as between the atoms. Most metals' empty p shells aren't projected on, so their neighbours' counts and shares take in part of that weight.", "The d shell of La is wide enough to take in part of the neighbours' states, so its weight in the filled states and at the Fermi level can be too high.", "The f shell of La is empty in the free atom, so its count is mixed in from other states, and its weight in the filled states and at the Fermi level depends much on the projection."], "caution": "The crystal's structure or ground state is in some doubt; see the notes after the results.", "structure": {"origin_choice": 2, "cell": {"a": 3.926, "c": 8.496}, "sites": [["La", "2c", 0.25, 0.25, 0.3381], ["V", "2a", 0.75, 0.25, 0], ["Si", "2c", 0.25, 0.25, 0.8134]], "relaxed_in": "r²SCAN", "starting_structure": "a guess, made by putting other elements into a known structure and scaling its cell"}, "values": {"filled_shells": {"La 5d": {"electrons_per_atom": 2.3, "centre_eV": -1.76, "lower_mark_eV": -5.7, "upper_mark_eV": -0.3}, "La 4f": {"electrons_per_atom": 0.1, "centre_eV": -1.3, "lower_mark_eV": -4.0, "upper_mark_eV": -0.3}, "V 3d": {"electrons_per_atom": 3.9, "centre_eV": -1.35, "lower_mark_eV": -3.5, "upper_mark_eV": -0.4}, "Si 3p": {"electrons_per_atom": 3.0, "centre_eV": -2.39, "lower_mark_eV": -3.8, "upper_mark_eV": -1.0}}, "states_at_the_fermi_level_per_eV_per_atom": 0.63, "mean_states_per_eV_per_atom_in_ranges_from_the_fermi_level": {"−1.5 to 0 eV": 0.97, "−0.3 to 0 eV": 0.68, "0 to 0.3 eV": 0.72, "0 to 1.5 eV": 1.05}, "shares_at_the_fermi_level_percent": {"V 3d": 47, "La 5d": 35, "Si 3p": 6, "La 4f": 3, "the rest": 9}, "states_at_the_fermi_level_per_eV_per_atom_of_its_element": {"La 5d": 0.67, "La 4f": 0.063, "V 3d": 0.89, "Si 3p": 0.11}}, "ground_state": {"method": "r²SCAN", "program": "our DFT code", "energy_above_hull_meV_per_atom": 124, "magnetic_order": "antiferromagnetic", "kind_of_order_is_decided_in_this_method": false}, "notes_on_the_results": {"notes": ["Within 1.5 eV of the Fermi level the density of states, per eV and atom and averaged over about 0.1 eV, is highest (2.12) at the upper end of that range. Within 1.5 eV of the Fermi level it is lowest (0.35) at the lower end of that range.", "The remaining notes are on the crystal's structure and ground state.", "The magnetic order is undecided, since the lowest states are too close to rank with confidence. DFT often gives a metal weak moments that the real one lacks, so this one's may not be real.", "In its magnetic order, a distortion strains the crystal by up to 0.2%, which is averaged out in the structure that is given."]}, "run_times": {"this_property": ["Our DFT code, r²SCAN single point with density of states, 2 runs (12 atoms, 225 k-points, 1,224-point k-mesh for the density of states, spin-polarised): 84 to 85 s each on 16 vCPUs (AMD EPYC)."]}}